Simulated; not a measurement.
{"film": "amorphous In–Ga oxide (In:Ga = 1:2)", "defect": "one F in place of an O", "series": "F atoms in place of O in amorphous In–Ga oxide (In:Ga = 1:2), from site to site", "method": "Plane-wave PAW DFT in our DFT code, at the one k-point (¼, ¼, ¼) and at the film's own fixed lattice. r²SCAN found the structures, with the middle of a smooth cutoff at 330 eV in the searches and then at 540 eV. HSE06, DD-PBE0 and HISS are single points at those structures, at 510 eV. DD-PBE0 has 1/ε∞ = 0.284 of exact exchange, by the film's calculated ε∞, and HISS is a double range-separated hybrid. An even number of electrons was relaxed without spin, and then tested for a lower magnetic state in r²SCAN, but not in the hybrids. \"HSE06, relaxed\" is no single point, but has each structure converged again in HSE06. At each charge DFT relaxed starting structures about the site. Where a first round of those gave a form of the wanted sort, with an even number of electrons, a learned potential proposed more. The lowest form of that sort was taken, which needn't be the lowest in the cell. Where hops were searched, it then settled, step by step, into any lower minimum that it reaches with its charge kept, either over less than 0.2 eV or, if that minimum is no hop away, by a way no higher than its lowest hop. The film wasn't annealed about it. At +1 it's the ion F⁻ at the chosen O's site, or within 2.5 Å of it. At −1, r²SCAN searched for a form that traps two further electrons on metals, of which one lies within 4.2 Å of that site or of the ion. Where there is none, or the level (+1/−1) lies over the conduction edge, it's a shallow donor as far as this search shows, and any such trap is at most metastable. Its starts had the ion at or beside its site, so that form and level are for an ion that has had no time to diffuse away. Parting into a neutral vacancy and a distant ion is often lower, and is estimated apart, where both were calculated. That adds the vacancy's formation energy to that of the added ion that is its cell's lowest in r²SCAN, with no interaction or barrier. Charge 0 wasn't searched, since all three traps of one electron that we tested gave it to the band in a larger cell. A hop moves the defect by over 1.5 Å, or changes which anions are bonded to each other. It keeps its charge all the way, and in r²SCAN has a barrier back of at least 0.15 eV. Ways on which the charge leaves for a band weren't aimed at, and don't count. A move of under 2.5 Å counts only if the ion both loses a metal and gains one. Changing places with an O was hardly searched. A hop may only cross the void that it's in, and leaving that can take several times as much, so the lowest doesn't show how mobile it is. Its hops were aimed at places between the film's atoms. Most leave its own site vacant, though an O may move in. Those by way of a second vacancy, which may be far lower, weren't searched. A hop's barrier is r²SCAN's highest saddle over the start, with no zero-point energy or correction for images. Where it has several, those within 0.1 eV of that one were tested too, and some lower ones, as where its prefactor is large. Its rate adds the waiting time over any of them that lengthens the wait by a quarter or more in some method. An untested one may still be the slowest. A rate is along that one way, and counts no time in any minimum but the start. A hop's end may fall further. A single hop may be undone, so these aren't the activation energies of diffusion. Climbing-image nudged elastic bands (NEBs) ran towards the likeliest neighbouring minima. A saddle was sought at each hump, and any that converged was relaxed down both sides, until saddles, or NEBs with no hump, joined the two ends, or a few rounds had run. The lowest hops found are given, with each sort of end in turn. Rates are from harmonic transition-state theory with quantum modes and no thermal expansion, times Skodje and Truhlar's tunnelling factor for a parabolic barrier. A prefactor is one saddle's rate divided by exp(−barrier/kT), so it includes the zero-point energy, which the barrier leaves out. Every method's rate has r²SCAN's prefactor, in which any other mode within 15 cm⁻¹ of zero counts as 15. The modes are the whole cell's, at the lower cutoff. Structures and charges are r²SCAN's. A way that was still unjoined after a few rounds of NEBs was dropped, unless those put it under every joined hop, in which case more were run. In, Ga and Zn count as bonded to O, F or N within 2.65, 2.35 and 2.5 Å, and to Cl within 0.35 more. Two anions are bonded within 2.1 Å, or 2.3 with Cl. A metal's count of O leaves out an added O₂. Its bond to O is broken or made if it passes that length by 0.15 Å on both sides.", "film's_making": "The film is modelled by 8 cubic, periodic and stoichiometric cells of 180 atoms, with no surface and no hydrogen of their own. A learned potential cooled each from a melt, at 10 K/ps from 1,900 to 700 K, at no pressure. r²SCAN relaxed the cells to zero pressure, though a cube keeps a shear stress of about 1 GPa, and aged them: it put a vacancy (neutral, and +2) or a proton at each O, or a hydride beside each metal atom, relaxed, undid that and relaxed again, and kept any form that was over 0.04 eV lower with no O–O or metal–metal bond. A wider search can still find lower ones. A sputtered or ALD film isn't made so, and its structure may differ.", "known_errors": "At 14 sites of seven such defects in two compositions, r²SCAN's search was repeated with about twice the starts and paths. Two, of F and Cl in an O's place, found lower starts and hadn't ended. Of the others' 14 lowest barriers, eight stayed within 0.05 eV, and six fell, by 3 to 23%, so a lower hop is often missed. Converged again in cells four times as large, in r²SCAN at the lower cutoff, 13 barriers moved by 0.06 eV (root mean square; 4% of their mean), and one of them by about 20%. Another, which moves 26 atoms, didn't converge there. At the same structures, 94 r²SCAN barriers, none of them O₂'s, differed in VASP by 0.05 eV (root mean square; 4% of their mean), and the oxide ion's by 9%. Against the RPA at the same structures, 131 barriers of F, Cl, N₂ and the oxide ion differed by 8% in r²SCAN, 4% in HSE06, 5% in DD-PBE0 and 14% in HISS (root mean squares, over their mean of 1.3 eV). These defects' prefactors weren't tested, and nor was the harmonic approximation.", "lab_check": "We know of no measured barrier or rate that is surely this defect's, so these values are unchecked.", "cell": {"atoms": "In24 Ga48 O108", "side_Å": 13.11, "film's_density_g/cm³": 5.82}, "site": "cell 7, site 105 (Ga3), an O that was chosen at random, apart from its cell's others", "charges": [{"charge": "+1", "start": {"it_is": "a fluoride ion", "its_anions": [{"atom": "F", "its_metals_(and_how_many_O_each_has)": "Ga at 1.91 Å (4 O)", "Bader_charge_e": -0.81}]}, "search": "18 relaxations at neighbouring places, 22 NEBs and 19 saddles, some of which may be the same", "hops": [{"hop": "F moves to another place", "its_move_Å": 5.34, "its_metals": {"kept": "none", "lost": "Ga", "gained": "InGa"}, "from_its_site_at_the_start_and_the_end_Å": [0.2, 5.2], "an_O_ends_within_1_Å_of_where_it_was": false, "saddles_on_the_way": 2, "film's_change": {"furthest_move": "F by 5.34 Å", "move_over_0.5_Å": "1 F, 3 O and 1 Ga", "bonds_broken": "2 In–O and 2 Ga–O", "bonds_made": "2 Ga–O"}, "saddle": {"its_unstable_mode_moves_most": "F", "its_anions": [{"atom": "F", "its_metals_(and_how_many_O_each_has)": "Ga at 1.86 Å (4 O), In at 2.28 Å (5 O)", "Bader_charge_e": -0.77}], "atoms_within_3.5_Å_of_the_moving_F_xyz": "F 0.00 0.00 0.00; Ga -1.05 -0.98 -1.18; In -1.38 1.14 1.41; O -2.27 0.69 -0.47; O 0.46 0.28 2.36; O 0.22 -2.25 -1.42; O -0.93 0.02 -2.74; O 2.48 1.41 -1.20; Ga 1.61 -2.80 -0.49; O 2.90 -1.75 0.45; Ga -1.76 1.64 -2.47; O -2.04 -0.42 2.80", "imaginary_wavenumber_cm⁻¹": 60}, "end": {"it_is": "a fluoride ion", "its_anions": [{"atom": "F", "its_metals_(and_how_many_O_each_has)": "Ga at 1.88 Å (4 O), In at 2.57 Å (6 O)", "Bader_charge_e": -0.79}]}, "end_over_the_start_eV": {"r²SCAN": 1.2, "HSE06": 1.23, "DD-PBE0": 1.26, "HISS": 1.32, "HSE06, relaxed": 1.22}, "barrier_eV": {"r²SCAN": 2.19, "HSE06": 2.23, "DD-PBE0": 2.27, "HISS": 2.4, "HSE06, relaxed": 2.23}, "barrier's_range_across_methods": {"eV": 0.21, "percent_of_their_mean": 9}, "zero-point_change_eV": -0.03, "rates": {"100 °C": {"prefactor_THz": 74.0, "log10_of_the_rate_per_second": {"r²SCAN": -15.8, "HSE06": -16.3, "DD-PBE0": -16.8, "HISS": -18.6, "HSE06, relaxed": -16.3}, "range_in_decades": 2.8}, "250 °C": {"prefactor_THz": 72.0, "log10_of_the_rate_per_second": {"r²SCAN": -7.3, "HSE06": -7.7, "DD-PBE0": -8.0, "HISS": -9.3, "HSE06, relaxed": -7.6}, "range_in_decades": 2.0}, "400 °C": {"prefactor_THz": 72.0, "log10_of_the_rate_per_second": {"r²SCAN": -2.6, "HSE06": -2.9, "DD-PBE0": -3.1, "HISS": -4.1, "HSE06, relaxed": -2.9}, "range_in_decades": 1.6}}}], "barriers_of_the_other_hops_that_were_found,_in_r²SCAN_at_the_lower_cutoff_eV": [2.47, 2.68, 2.69, 2.71, 2.72, 2.81]}], "note_on_the_runs": "A run of rough relaxations has up to four, with the time of all and the steps of the longest.", "run_times": ["rough r²SCAN relaxations of a search, in our DFT code, 5 runs (180 atoms): 424 to 1,469 s each on 4 vCPUs (AMD EPYC, Intel Xeon).", "rough r²SCAN bands, with their saddles and descents, in our DFT code, 22 runs (180 atoms): 259 to 7,631 s each on 4 vCPUs (AMD EPYC, AMD EPYC 9755, Intel Xeon).", "r²SCAN saddle search and single point, in our DFT code (180 atoms): 388 s on 8 vCPUs (AMD EPYC 9755).", "single points in HSE06, DD-PBE0, HISS, with the search for lower states, in our DFT code, 2 runs (180 atoms): 40 to 48 s each on one H100.", "HSE06 saddle search and single point, in our DFT code (180 atoms): 33 s on one H100.", "r²SCAN relaxation and single point, in our DFT code (180 atoms): 324 s on 8 vCPUs (AMD EPYC 9755).", "HSE06 relaxation and single point, in our DFT code (180 atoms): 27 s on one H100.", "the whole cell's rough r²SCAN force constants, by finite differences, in our DFT code, 2 runs (180 atoms): 240 to 247 s each on one H100."]}